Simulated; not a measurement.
{"formula": "Y5In3S", "space_group": "P6_3/mcm", "property": "orbital make-up of the electronic states", "method": {"name": "r²SCAN, with Löwdin's projections of the states", "program": "our DFT code", "known_error": "In our tests on 61 crystals, our DFT code and VASP agreed within 0.05 eV on a centre and 1 point on a share nine times in ten, but another choice of orbitals often changes a share by 10 to 60% of itself, and typically moves a centre by 0.1 eV, or by 0.3 for an early metal's d and 0.7 for a metal's p."}, "notes": ["Our DFT code projects the states on free atoms' orbitals, made orthogonal by Löwdin's method, and our own script averages over energy, so counts and shares are approximate.", "A shell's centre is the mean energy of the middle 80% of its filled states, over all its element's atoms, and its marks are the means around their 10% and 90% points. Its count includes its share of the bonds, so a formally empty shell has one too.", "Energies are from the Fermi level, and states are counted down to −17 eV. A shell may have gaps between its marks, so its centre is a mean and needn't be a level. Weight in a distant band can pull a mark far out, and the centre too.", "Densities of states are of both spins, and are converged to about 5%, except beside narrow peaks and in dips. Those at the Fermi level are averaged over about 0.1 eV, so beside a steep edge they take in its tail.", "The rest of the states lies in shells that aren't named, such as most elements' outer s, or in no orbital, as between the atoms. Most metals' empty p shells aren't projected on, so their neighbours' counts and shares take in part of that weight.", "The d shell of Y is wide enough to take in part of the neighbours' states, so its weight in the filled states and at the Fermi level can be too high.", "These states are calculated without spin–orbit coupling, which would split In 5p."], "caution": "The crystal's structure or ground state is in some doubt; see the notes after the results.", "structure": {"cell": {"a": 9.137, "c": 6.677}, "sites": [["Y", "4d", "1/3", "2/3", 0], ["Y", "6g", 0.2421, 0, 0.25], ["In", "6g", 0.5955, 0, 0.25], ["S", "2b", 0, 0, 0]], "relaxed_in": "r²SCAN", "starting_structure": "a guess, made by putting other elements into another crystal's structure, and relaxing or resizing it with learned potentials"}, "values": {"filled_shells": {"Y 4d": {"electrons_per_atom": 1.9, "centre_eV": -1.89, "lower_mark_eV": -5.9, "upper_mark_eV": -0.2}, "In 5s": {"electrons_per_atom": 1.2, "centre_eV": -5.39, "lower_mark_eV": -6.5, "upper_mark_eV": -3.5}, "In 5p": {"electrons_per_atom": 2.5, "centre_eV": -1.33, "lower_mark_eV": -3.5, "upper_mark_eV": -0.3}, "S 3p": {"electrons_per_atom": 4.6, "centre_eV": -4.77, "lower_mark_eV": -6.0, "upper_mark_eV": -3.2}}, "states_at_the_fermi_level_per_eV_per_atom": 0.65, "mean_states_per_eV_per_atom_in_ranges_from_the_fermi_level": {"−1.5 to 0 eV": 0.8, "−0.3 to 0 eV": 0.76, "0 to 0.3 eV": 0.7, "0 to 1.5 eV": 0.62}, "shares_at_the_fermi_level_percent": {"Y 4d": 67, "In 5p": 26, "S 3p": 1, "In 5s": 1, "the rest": 5}, "states_at_the_fermi_level_per_eV_per_atom_of_its_element": {"Y 4d": 0.78, "In 5s": 0.017, "In 5p": 0.5, "S 3p": 0.083}}, "ground_state": {"method": "r²SCAN", "program": "our DFT code", "energy_above_hull_meV_per_atom": 0, "magnetic_order": "ferromagnetic", "kind_of_order_is_decided_in_this_method": false}, "notes_on_the_results": {"notes": ["Within 1.5 eV of the Fermi level the density of states, per eV and atom and averaged over about 0.1 eV, is highest (1.14) at −0.75 eV. It stays above half of that from −1.28 to +0.28 eV. Within 1.5 eV of the Fermi level it is lowest (0.48) at +1.40 eV.", "The remaining notes are on the crystal's structure and ground state.", "The magnetic order is undecided, since the lowest states are too close to rank with confidence. DFT often gives a metal weak moments that the real one lacks, so this one's may not be real."]}, "run_times": {"this_property": ["Our DFT code, r²SCAN single point with density of states, 2 runs (18 atoms, 810-point k-mesh for the density of states, spin-polarised): 90 s (150 k-points) and 2.1 min (392 k-points) on 16 vCPUs (AMD EPYC)."]}}